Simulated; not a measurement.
{"property": "ideal tensile strength", "host": "W", "host_structure": "bcc", "load": "tension along [1 0 0]", "guest": "Mo on 1 of 16 W sites", "cell": "W15Mo", "series": ["The ideal strength of bcc W in tension along [1 0 0], with a guest on 1 of 16 W sites", "The ideal strength of bcc W in tension along [1 0 0], by its share of Mo on W sites"], "definition": "The crystal is stretched along [1 0 0], which is z, with its atoms and the other five stresses relaxed. The x axis is along [0 1 0]. The guests form an ordered, neutral superlattice, whether or not so much would dissolve. Its planes of guests can set the peak, so a random solution's strength may be quite different. The ideal strength is the first peak of the true stress against the engineering strain, along a path that keeps the cell's periodicity and the symmetry that the load leaves. It is an upper bound for a crystal with no defects, and real ones usually fail far below it.", "method": "r²SCAN, PBEsol and RPBE each relaxed the crystal and followed its own path, in VASP 6.6.1 (a patched build), in a cell of 16 atoms with 432 k-points and Methfessel–Paxton smearing of 0.2 eV. All values are from plane waves to 600 eV and the PAW datasets W_sv_GW and Mo_sv_GW. Stresses were corrected for the basis's Pulay stress. An optimiser of ours relaxed whatever the load's symmetry leaves free, until what was left should change the stress by about 1% or 0.02 GPa, though a point, even the peak, can be some 6% high where the crystal is about to give way. The highest point was then nudged, within that symmetry, and relaxed again more tightly. A fall of under 2% or 0.12 GPa isn't counted as a peak. The peak is the highest calculated point, so its strain can be off by half a step, and its stress can be about 2% low. The runs had no spin, and at the highest stress a start from parallel moments found no lower state. With no load, the cell was also relaxed from a shake, which found nothing over 0.015 eV lower. The pure host's path, on its own usual k-mesh, was tested near its highest stress, and further back if it was unstable there. The test took the phonons by finite displacements (Phonopy), at the 32 wavevectors of a supercell of 32 atoms with 216 k-points, and long waves in every direction from the elastic constants under that stress. It misses instabilities at other wavevectors, and any that has healed by that strain. Wavevectors are in the conventional cell's reciprocal vectors. There is no spin–orbit coupling, zero-point motion or temperature.", "known_errors": "Values of this sort haven't been checked against measurements. In a sample of cases, a finer k-mesh with less smearing moved most peaks by under 1%, but several metals' by up to 7%. Where a curve pauses, the mesh can also decide whether that pause counts as the first peak, and so change the value severalfold. Single points in a second code, our DFT code, on the same structures gave most peak stresses within 2%, and all over 1 GPa within 6%. A metal's first slope is less certain than its peak. In tests of a metal with a guest, the finer mesh moved changes from the pure host of under 20% by up to 2 percentage points, so a smaller change means little.", "peak_stress_GPa": {"r2SCAN": 32.3, "PBEsol": 29.8, "RPBE": 27.4}, "strain_at_the_peak_percent": {"r2SCAN": 15.0, "PBEsol": 13.7, "RPBE": 15.0}, "how_the_path_ends": {"r2SCAN, PBEsol and RPBE": "The stress passes through a smooth peak."}, "earlier_instability": "Whether a distortion that the path forbids sets in earlier wasn't tested. In r²SCAN, in the pure host, no tested phonon or long wave is clearly unstable at a strain of 12.5%, where the stress is 96% of its highest.", "pure_host_peak_stress_on_the_same_k_points_GPa": {"r2SCAN": 32.3, "PBEsol": 29.8, "RPBE": 27.4}, "change_from_the_pure_host_percent": {"PBEsol": 0.0, "RPBE": 0.0}, "agreement_on_the_change": "Every method is within 2 percentage points of zero.", "unstrained_crystal": {"space_group": "Pm-3m (221)", "conventional_cell_to_which_the_indices_refer_as_a_mean_over_the_supercell": {"r2SCAN": {"a_ang": 3.166}, "PBEsol": {"a_ang": 3.152}, "RPBE": {"a_ang": 3.194}}, "volume_that_the_guest_adds_good_to_about_1_r2SCAN_ang3": -0.3, "structure_r2SCAN": {"cell_ang": [[0.0, 6.332, 0.0], [6.332, 0.0, 0.0], [0.0, 0.0, -6.332]], "atoms_ang": ["W 1.582 4.750 -4.750", "W 4.750 1.582 -4.750", "W 0.000 0.000 -3.166", "W 1.582 1.582 -1.582", "W 3.166 0.000 0.000", "W 0.000 3.166 0.000", "W 1.582 1.582 -4.750", "W 3.166 3.166 -3.166", "W 4.750 1.582 -1.582", "W 1.582 4.750 -1.582", "W 3.166 3.166 0.000", "W 4.750 4.750 -4.750", "W 0.000 3.166 -3.166", "W 3.166 0.000 -3.166", "W 4.750 4.750 -1.582", "Mo 0.000 0.000 0.000"]}}, "path_r2SCAN": {"columns": ["strain_percent", "stress_GPa", "energy_meV_per_atom", "volume_change_percent", "strain_along_x_percent", "strain_along_y_percent", "the_W–W_bond_that_stretches_most_ang"], "rows": ["0.0 | -0.01 | 0.0 | 0.0 | 0.0 | 0.0 | 3.164", "1.0 | 4.21 | 2.1 | 0.5 | -0.3 | -0.3 | 3.196", "2.5 | 10.0 | 12.6 | 1.1 | -0.7 | -0.7 | 3.244", "5.0 | 18.8 | 47.9 | 2.2 | -1.3 | -1.3 | 3.324", "7.5 | 25.7 | 101.5 | 3.3 | -2.0 | -2.0 | 3.405", "10.0 | 30.0 | 168.0 | 4.2 | -2.7 | -2.7 | 3.487", "12.5 | 31.6 | 239.8 | 4.7 | -3.5 | -3.5 | 3.57", "15.0 | 32.3 | 312.9 | 5.2 | -4.4 | -4.4 | 3.663", "17.5 | 32.2 | 385.4 | 5.5 | -5.2 | -5.2 | 3.746", "20.0 | 29.6 | 453.6 | 5.4 | -6.3 | -6.3 | 3.83"]}, "path_PBEsol_strain_percent_and_stress_GPa": "0.0 0.0; 1.0 4.01; 2.5 9.58; 5.0 18.1; 7.5 24.8; 10.0 28.6; 12.5 29.7; 13.7 29.8; 15.0 29.7; 17.5 28.3", "path_RPBE_strain_percent_and_stress_GPa": "0.0 0.0; 1.0 3.74; 2.5 8.87; 5.0 16.4; 7.5 22.6; 10.0 26.1; 12.5 27.2; 15.0 27.4; 17.5 26.5", "at_the_highest_stress_r2SCAN": {"space_group": "P4/mmm (123)", "stresses_xx_yy_zz_yz_xz_xy_GPa_tension_positive": [-0.01, -0.01, 32.3, 0.0, 0.0, 0.0], "bonds_in_the_cell_with_their_lengths_unstrained_and_here_ang": ["4 W–W: 3.16 to 3.66", "2 W–Mo: 3.17 to 3.64", "6 W–W: 3.17 to 3.64", "4 W–W: 3.17 to 3.62", "24 W–W: 2.74 to 2.82", "8 W–Mo: 2.74 to 2.82", "32 W–W: 2.74 to 2.80", "8 W–W: 3.16 to 3.03", "20 W–W: 3.17 to 3.03", "4 W–Mo: 3.17 to 3.03"], "structure": {"cell_ang": [[0.0, 6.055, 0.0], [6.055, 0.0, 0.0], [0.0, 0.0, -7.281]], "atoms_ang": ["W 1.514 4.541 -5.450", "W 4.541 1.514 -5.450", "W 0.000 0.000 -3.641", "W 1.514 1.514 -1.832", "W 3.027 0.000 0.000", "W 0.000 3.027 0.000", "W 1.514 1.514 -5.450", "W 3.027 3.027 -3.641", "W 4.541 1.514 -1.832", "W 1.514 4.541 -1.832", "W 3.027 3.027 0.000", "W 4.541 4.541 -5.450", "W 0.000 3.027 -3.641", "W 3.027 0.000 -3.641", "W 4.541 4.541 -1.832", "Mo 0.000 0.000 0.000"]}}, "run_times": ["r²SCAN relaxation of the crystal, in VASP, 2 runs (1 atoms): 32 to 237 s each on 16 vCPUs (AMD EPYC).", "r²SCAN relaxations of the crystal with its guest, in VASP (16 atoms): 1,322 s on 32 vCPUs (AMD EPYC).", "r²SCAN relaxations along the path, in VASP, 4 runs (16 atoms): 781 to 1,440 s each on 32 vCPUs (AMD EPYC, Intel Xeon).", "r²SCAN relaxations along the path, in VASP, 2 runs (1 atoms): 268 to 558 s each on 16 vCPUs (AMD EPYC, Intel Xeon).", "r²SCAN phonons and stiffness of the unstrained crystal, in VASP (32 atoms): 3,227 s on 32 vCPUs (AMD EPYC).", "r²SCAN phonons and stiffness of the strained crystal, in VASP (32 atoms): 3,021 s on 32 vCPUs (AMD EPYC).", "r²SCAN single point at the peak, and a trial of moments, in VASP (16 atoms): 983 s on 32 vCPUs (AMD EPYC).", "PBEsol relaxation of the crystal, in VASP (16 atoms): 336 s on 32 vCPUs (AMD EPYC).", "PBEsol relaxations along the path, in VASP, 2 runs (16 atoms): 1,345 to 1,756 s each on 32 vCPUs (AMD EPYC).", "PBEsol relaxation of the crystal, in VASP (1 atoms): 34 s on 16 vCPUs (Intel Xeon).", "PBEsol relaxations along the path, in VASP (1 atoms): 265 s on 16 vCPUs (AMD EPYC).", "RPBE relaxation of the crystal, in VASP (16 atoms): 296 s on 32 vCPUs (AMD EPYC).", "RPBE relaxations along the path, in VASP, 2 runs (16 atoms): 1,353 to 1,406 s each on 32 vCPUs (AMD EPYC, Intel Xeon).", "RPBE relaxation of the crystal, in VASP (1 atoms): 74 s on 16 vCPUs (AMD EPYC).", "RPBE relaxations along the path, in VASP (1 atoms): 141 s on 16 vCPUs (Intel Xeon)."]}